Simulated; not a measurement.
{"material": "I-42m Cu₂ZnGeSe₄(103) on Pnnm FeAs₂(010)", "family": "junctions of semiconductors and insulators", "design": {"substrate": "FeAs2", "film": "Cu2ZnGeSe4", "fit": 1}, "method": "One abrupt interface between two stoichiometric slabs in vacuum, at 0 K, with the film strained to the substrate. Indices are on the axes of each space group's standard setting. Each crystal was relaxed beforehand in r²SCAN+rVV10 in VASP. The learned potential PET-MAD ranked its faces and endings, and with D3 chose the arrangement, and but for magnetic metals and some other magnets set the film's thinning and inner displacements and each slab's far face, which DFT holds as they are. r²SCAN+rVV10 in our DFT code (PAW, 480 eV, dipole correction) relaxed up to 6 Å on each side of the interface, and the same atoms of each slab alone, for up to three pairs of endings. The values are those of the pair with the highest work of separation less the cost of its two cuts, which is the potential's less what the bare slabs gain in DFT. Band edges are those of the unstrained bulk crystals in HSE06, plus any spin–orbit shift from r²SCAN in VASP, lined up by the atoms' potentials in each slab's middle, and followed to the interface along any field there.", "check_against_measurements": {"summary": "The valence offsets were compared with published measurements on 103 pairs, whatever face was measured, and the conduction offsets on 40, many of them derived from measured gaps. They were 0.91 and 0.93 eV off (root mean square). Half of the valence offsets were within 0.38 eV, but 19 missed by over 1 eV, and the worst by 3.9 eV. Sorted afterwards, those with a face that is said to be made neutral by a partly filled plane, or with a warning of a field, did no better than predicting no change, and those with a gap of over 6 eV were about 1.2 eV off. The work and the dipole are unchecked. About a fifth of the library was added after this comparison: most of its magnets, ordered alloys and semimetals, every crystal of over 24 atoms, and those with Pr, Nd or a noble gas.", "properties": {"valence offset": {"bar": "missed, with a mean error in a change of 0.92 eV, against a bar of 0.35 and 1.76 for predicting no change", "least_change_taken_as_resolved": "0.95 eV"}, "conduction offset": {"bar": "missed, with a mean error in a change of 0.70 eV, against a bar of 0.35 and 1.42 for predicting no change", "least_change_taken_as_resolved": "0.95 eV"}}}, "known_limit": "Our DFT code often warns that a k-mesh, which is shifted off Γ, lacks the crystal's symmetry. For 107 bulk crystals with that warning, the HSE06 gaps were within 0.1 eV of VASP's. Its effect on the slabs is untested.", "warnings": ["FeAs₂ is taken to have no magnetic order, and so has no spin here, whether or not r²SCAN would give it a moment.", "Nothing tests how far the two crystals would react in time, or whether this interface could be grown. Other faces, endings or oxygen contents can give very different values."], "caution": "Some of these results are doubtful; see the notes after them.", "substrate": {"formula": "FeAs2", "space_group": "Pnnm", "lattice_lengths_A": [5.241, 5.952, 2.864], "face": "(010)", "cells_in_the_ending": 1, "outer_planes_before_relaxing": "As, Fe at 0.8 Å, As at 1.6 Å, As at 3.0 Å", "on_the_relaxed_bare_face": "each element's outermost atom lies at a depth of 0.0 Å for As and 1.0 Å for Fe", "hse06_gap_eV": 1.32, "r2scan_rvv10_gap_without_spin_orbit_coupling_eV": 0.52, "spin_orbit_coupling_included": true, "bare_ionisation_energy_eV": 5.92, "bare_electron_affinity_eV": 4.59}, "film": {"formula": "Cu2ZnGeSe4", "space_group": "I-42m", "lattice_lengths_A": [5.562, 5.562, 11.136], "face": "(103)", "cells_in_the_ending": 1, "outer_planes_before_relaxing": "Cu, Se at 0.4 Å, Zn at 0.8 Å, Se at 1.2 Å", "on_the_relaxed_bare_face": "each element's outermost atom lies at a depth of 0.0 Å for Se, 0.6 Å for Cu, 1.0 Å for Zn and 2.0 Å for Ge", "note": "The lattice lengths are the unstrained crystal's, and the bare levels the strained film's.", "hse06_gap_eV": 0.8, "r2scan_rvv10_gap_without_spin_orbit_coupling_eV": 0.11, "spin_orbit_coupling_included": true, "bare_ionisation_energy_eV": 5.41, "bare_electron_affinity_eV": 4.62}, "fit": "1 cell of Cu₂ZnGeSe₄(103) on 4 of FeAs₂(010), with [010] along [001], in 60.0 Å² and 160 atoms; the film is strained by +4.5% and +3.0% in the plane and −2.6% along its normal", "values": {"valence_offset_eV": 0.38, "conduction_offset_eV": -0.15, "work_of_separation_J_per_m2": 0.9, "shortest_distance_across_A": 2.34, "interface_dipole_eV": -0.13, "alignment": "straddling (type I), with the lower conduction edge in Cu₂ZnGeSe₄ and the higher valence edge in Cu₂ZnGeSe₄"}, "standard_errors": {"valence_offset_eV": 0.2, "conduction_offset_eV": 0.2, "interface_dipole_eV": 0.2}, "definitions": {"valence_offset_eV": "The film's valence edge less the substrate's.", "conduction_offset_eV": "The film's conduction edge less the substrate's.", "work_of_separation_J_per_m2": "The energy to part the interface into two relaxed slabs, with the film still strained.", "shortest_distance_across_A": "The shortest distance between an atom of the substrate and one of the film.", "interface_dipole_eV": "How far joining raises the film's levels against the substrate's, from where a common vacuum level puts them.", "standard_errors": "Rough allowances for tied endings, a field in a slab, charge in r²SCAN's bands or a semimetal's gap on the k-mesh. They aren't statistical, and leave out the method's own error."}, "search": ["the learned potential PET-MAD, with D3's dispersion, relaxed 32 placings of 2 pairs of endings, and has a work of separation of 0.95 J/m² for this one", "FeAs₂ ends, before relaxing and in one cell of its face, in As, Fe at 0.8 Å, As at 1.6 Å, As at 3.0 Å", "Cu₂ZnGeSe₄ ends, before relaxing and in one cell of its face, in Cu, Se at 0.4 Å, Zn at 0.8 Å, Se at 1.2 Å"], "other_endings": ["in the same DFT with Cu₂ZnGeSe₄ ending in Se, Ge at 0.4 Å, Se at 0.9 Å, Cu at 1.2 Å, which ranks 0.08 J/m² behind: valence offset +0.50 eV, conduction offset −0.03 eV, dipole +0.12 eV and work of separation 0.82 J/m², with a bare ionisation energy of 5.54 eV for Cu₂ZnGeSe₄ and Ge–As nearest across (its joined cell's furthest atom, of Se, moved 0.63 Å; less sure, for charge in r²SCAN's own bands and states deep in a bare slab's gap)"], "bonding": "shortest distance across 2.34 Å (Cu–As, the film's atom first); contacts within 1.17 times their covalent radii and 0.7 Å of both atoms' shortest: Cu–As 3.3 per nm² at 2.34–2.41 Å, Zn–As 1.7 per nm² at 2.39 Å, Se–Fe 3.3 per nm² at 2.45–2.74 Å", "structure": {"cell_A": [[-5.727, 0.0, 0.0], [-2.864, -10.482, 0.0], [0.0, 0.0, 60.48]], "symbols": "As Fe As As Fe As As Fe As As Fe As As Fe As As Fe As As Fe As As Fe As As Fe As As Fe As As Fe As As Fe As As Fe As As Fe As As Fe As As Fe As As Fe As As Fe As As Fe As As Fe As As Fe As As Fe As As Fe As As Fe As As Fe As As Fe As As Fe As As Fe As As Fe As As Fe As As Fe As As Fe As Se Ge Se Cu Se Zn Se Cu Se Ge Se Cu Se Zn Se Cu Se Ge Se Cu Se Zn Se Cu Se Ge Se Cu Se Zn Se Cu Se Ge Se Cu Se Zn Se Cu Se Ge Se Cu Se Zn Se Cu Se Ge Se Cu Se Zn Se Cu Se Ge Se Cu Se Zn Se Cu", "substrate_atoms": 96, "positions_from_the_learned_potential_A": [[-5.72, -0.95, 6.76], [-4.3, -2.55, 7.72], [-5.72, -4.28, 8.4], [-4.29, -1.68, 9.79], [-5.72, -5.24, 10.58], [-4.29, -3.57, 11.39], [-5.73, -0.94, 12.71], [-4.3, -2.62, 13.53], [-5.73, -4.31, 14.35], [-4.3, -1.69, 15.69], [-5.73, -5.24, 16.51], [-4.3, -3.56, 17.33], [-5.73, -0.94, 18.67], [-4.3, -2.62, 19.48], [-5.73, -4.31, 20.3], [-4.3, -1.69, 21.64], [-5.73, -5.24, 22.46], [-4.3, -3.56, 23.28], [-5.74, -0.93, 24.61], [-4.31, -2.61, 25.4], [-5.74, -4.3, 26.23], [-4.31, -1.64, 27.51], [-5.74, -5.18, 28.39], [-4.24, -3.51, 29.05], [-2.86, -0.95, 6.76], [-1.43, -2.55, 7.72], [-2.86, -4.28, 8.4], [-1.43, -1.68, 9.79], [-2.86, -5.24, 10.58], [-1.43, -3.57, 11.39], [-2.86, -0.94, 12.71], [-1.43, -2.62, 13.53], [-2.86, -4.31, 14.35], [-1.43, -1.69, 15.69], [-2.86, -5.24, 16.51], [-1.43, -3.56, 17.33], [-2.86, -0.94, 18.67], [-1.43, -2.62, 19.48], [-2.86, -4.31, 20.3], [-1.43, -1.69, 21.64], [-2.86, -5.24, 22.46], [-1.43, -3.56, 23.28], [-2.86, -0.95, 24.58], [-1.43, -2.62, 25.41], [-2.86, -4.3, 26.19], [-1.44, -1.69, 27.58], [-2.84, -5.17, 28.27], [-1.48, -3.52, 29.23], [-5.72, -6.19, 6.76], [-4.3, -7.79, 7.72], [-5.72, -9.52, 8.4], [-4.29, -6.92, 9.79], [-5.72, -10.48, 10.58], [-4.29, -8.82, 11.39], [-5.73, -6.18, 12.71], [-4.3, -7.86, 13.53], [-5.73, -9.55, 14.35], [-4.3, -6.93, 15.69], [-2.86, 0.0, 16.51], [-4.3, -8.8, 17.33], [-5.73, -6.18, 18.67], [-4.3, -7.86, 19.48], [-5.73, -9.55, 20.3], [-4.3, -6.93, 21.64], [-2.86, 0.0, 22.46], [-4.3, -8.8, 23.28], [-5.73, -6.18, 24.62], [-4.3, -7.86, 25.43], [-5.72, -9.55, 26.19], [-4.29, -6.9, 27.59], [-5.73, -10.45, 28.25], [-4.33, -8.83, 29.18], [-2.86, -6.19, 6.76], [-7.16, -7.79, 7.72], [-2.86, -9.52, 8.4], [-7.16, -6.92, 9.79], [-8.59, -10.48, 10.58], [-7.16, -8.82, 11.39], [-2.86, -6.18, 12.71], [-7.16, -7.86, 13.53], [-2.86, -9.55, 14.35], [-7.16, -6.93, 15.69], [0.0, 0.0, 16.51], [-7.16, -8.8, 17.33], [-2.86, -6.18, 18.67], [-7.16, -7.86, 19.48], [-2.86, -9.55, 20.3], [-7.16, -6.93, 21.64], [0.0, 0.0, 22.46], [-7.16, -8.8, 23.28], [-2.86, -6.2, 24.6], [-7.16, -7.86, 25.44], [-2.87, -9.55, 26.26], [-7.15, -6.89, 27.59], [-2.87, -10.46, 28.4], [-7.1, -8.84, 29.18], [-5.61, -5.9, 53.72], [-4.67, -7.69, 52.69], [-5.53, -9.79, 53.13], [-1.72, -1.18, 52.07], [-2.86, -3.23, 52.38], [-7.11, -5.17, 51.91], [-2.67, -7.42, 51.49], [-6.95, -9.4, 51.22], [-5.5, -0.88, 50.83], [-4.17, -2.91, 50.42], [-5.56, -4.88, 49.94], [-4.22, -6.91, 49.69], [-5.61, -8.87, 49.28], [-1.32, -0.47, 48.91], [-2.76, -2.49, 48.48], [-1.38, -4.46, 48.14], [-2.7, -6.47, 47.82], [-7.07, -8.49, 47.39], [-5.56, -0.01, 46.95], [-4.23, -2.03, 46.63], [-5.62, -3.99, 46.3], [-4.21, -6.07, 45.88], [-5.63, -8.14, 45.48], [-4.24, -10.11, 45.14], [-2.7, -1.64, 44.81], [-1.34, -3.65, 44.39], [-2.7, -5.66, 43.94], [-7.09, -7.68, 43.63], [-2.76, -9.64, 43.29], [-4.21, -1.23, 42.87], [-5.63, -3.31, 42.47], [-4.24, -5.27, 42.13], [-5.56, -7.29, 41.81], [-4.2, -9.3, 41.38], [-2.7, -0.83, 40.93], [-1.37, -2.84, 40.62], [-2.76, -4.81, 40.28], [-7.08, -6.88, 39.87], [-2.76, -8.95, 39.46], [-4.24, -0.44, 39.12], [-5.56, -2.45, 38.8], [-4.2, -4.47, 38.37], [-5.56, -6.47, 37.93], [-4.23, -8.49, 37.61], [-5.62, -10.46, 37.27], [-1.35, -2.05, 36.86], [-2.76, -4.12, 36.45], [-7.1, -6.09, 36.11], [-2.7, -8.1, 35.79], [-7.04, -10.08, 35.31], [-5.57, -1.56, 34.85], [-4.25, -3.57, 34.62], [-5.66, -5.52, 34.31], [-4.29, -7.59, 33.98], [-5.51, -9.69, 33.35], [-1.21, -1.14, 32.86], [-2.57, -3.18, 32.89], [-7.13, -5.3, 32.38], [-2.69, -7.32, 32.16], [-6.99, -9.23, 31.53], [-5.55, -0.62, 30.94], [-4.09, -2.49, 31.18], [-5.45, -5.67, 30.73], [-4.88, -7.9, 31.24]], "relaxed_positions_A": [[-5.72, -0.95, 6.76], [-4.3, -2.55, 7.72], [-5.72, -4.28, 8.4], [-4.29, -1.68, 9.79], [-5.72, -5.24, 10.58], [-4.29, -3.57, 11.39], [-5.73, -0.94, 12.71], [-4.3, -2.62, 13.53], [-5.73, -4.31, 14.35], [-4.3, -1.69, 15.69], [-5.73, -5.24, 16.51], [-4.3, -3.56, 17.33], [-5.73, -0.94, 18.67], [-4.3, -2.62, 19.48], [-5.73, -4.31, 20.3], [-4.3, -1.69, 21.64], [-5.73, -5.24, 22.46], [-4.3, -3.56, 23.28], [-5.73, -0.93, 24.62], [-4.3, -2.62, 25.42], [-5.72, -4.3, 26.25], [-4.29, -1.64, 27.54], [-5.73, -5.15, 28.41], [-4.22, -3.51, 29.08], [-2.86, -0.95, 6.76], [-1.43, -2.55, 7.72], [-2.86, -4.28, 8.4], [-1.43, -1.68, 9.79], [-2.86, -5.24, 10.58], [-1.43, -3.57, 11.39], [-2.86, -0.94, 12.71], [-1.43, -2.62, 13.53], [-2.86, -4.31, 14.35], [-1.43, -1.69, 15.69], [-2.86, -5.24, 16.51], [-1.43, -3.56, 17.33], [-2.86, -0.94, 18.67], [-1.43, -2.62, 19.48], [-2.86, -4.31, 20.3], [-1.43, -1.69, 21.64], [-2.86, -5.24, 22.46], [-1.43, -3.56, 23.28], [-2.85, -0.96, 24.6], [-1.42, -2.62, 25.43], [-2.85, -4.31, 26.2], [-1.42, -1.71, 27.61], [-2.83, -5.2, 28.28], [-1.47, -3.53, 29.3], [-5.72, -6.19, 6.76], [-4.3, -7.79, 7.72], [-5.72, -9.52, 8.4], [-4.29, -6.92, 9.79], [-5.72, -10.48, 10.58], [-4.29, -8.82, 11.39], [-5.73, -6.18, 12.71], [-4.3, -7.86, 13.53], [-5.73, -9.55, 14.35], [-4.3, -6.93, 15.69], [-2.86, 0.0, 16.51], [-4.3, -8.8, 17.33], [-5.73, -6.18, 18.67], [-4.3, -7.86, 19.48], [-5.73, -9.55, 20.3], [-4.3, -6.93, 21.64], [-2.86, 0.0, 22.46], [-4.3, -8.8, 23.28], [-5.72, -6.18, 24.63], [-4.29, -7.86, 25.45], [-5.71, -9.55, 26.21], [-4.29, -6.91, 27.63], [-5.7, -10.46, 28.26], [-4.3, -8.84, 29.22], [-2.86, -6.19, 6.76], [-7.16, -7.79, 7.72], [-2.86, -9.52, 8.4], [-7.16, -6.92, 9.79], [-8.59, -10.48, 10.58], [-7.16, -8.82, 11.39], [-2.86, -6.18, 12.71], [-7.16, -7.86, 13.53], [-2.86, -9.55, 14.35], [-7.16, -6.93, 15.69], [0.0, 0.0, 16.51], [-7.16, -8.8, 17.33], [-2.86, -6.18, 18.67], [-7.16, -7.86, 19.48], [-2.86, -9.55, 20.3], [-7.16, -6.93, 21.64], [0.0, 0.0, 22.46], [-7.16, -8.8, 23.28], [-2.86, -6.2, 24.61], [-7.15, -7.87, 25.46], [-2.86, -9.54, 26.28], [-7.12, -6.92, 27.66], [-2.85, -10.46, 28.4], [-7.08, -8.86, 29.28], [-5.65, -5.9, 53.77], [-4.7, -7.7, 52.74], [-5.56, -9.8, 53.18], [-1.75, -1.19, 52.12], [-2.9, -3.24, 52.43], [-7.15, -5.18, 51.96], [-2.71, -7.43, 51.54], [-6.98, -9.41, 51.27], [-5.53, -0.89, 50.87], [-4.21, -2.92, 50.47], [-5.59, -4.89, 49.99], [-4.26, -6.91, 49.74], [-5.65, -8.88, 49.33], [-1.35, -0.47, 48.96], [-2.8, -2.5, 48.53], [-1.41, -4.46, 48.19], [-2.74, -6.48, 47.87], [-7.1, -8.49, 47.44], [-5.6, -0.02, 47.0], [-4.27, -2.04, 46.68], [-5.66, -4.0, 46.35], [-4.25, -6.07, 45.93], [-5.67, -8.15, 45.53], [-4.28, -10.11, 45.19], [-2.74, -1.65, 44.86], [-1.38, -3.66, 44.43], [-2.74, -5.67, 43.99], [-7.13, -7.68, 43.67], [-2.8, -9.65, 43.34], [-4.25, -1.24, 42.92], [-5.67, -3.31, 42.52], [-4.28, -5.28, 42.18], [-5.6, -7.29, 41.86], [-4.24, -9.31, 41.43], [-2.74, -0.83, 40.98], [-1.41, -2.85, 40.67], [-2.8, -4.81, 40.33], [-7.11, -6.89, 39.92], [-2.8, -8.96, 39.51], [-4.28, -0.44, 39.17], [-5.6, -2.46, 38.85], [-4.24, -4.47, 38.42], [-5.6, -6.48, 37.98], [-4.27, -8.5, 37.66], [-5.66, -10.46, 37.32], [-1.39, -2.05, 36.91], [-2.8, -4.13, 36.5], [-7.14, -6.09, 36.16], [-2.74, -8.11, 35.84], [-7.08, -10.08, 35.35], [-5.61, -1.57, 34.92], [-4.29, -3.56, 34.68], [-5.69, -5.53, 34.37], [-4.32, -7.57, 34.01], [-5.56, -9.68, 33.38], [-1.26, -1.12, 32.96], [-2.61, -3.18, 32.96], [-7.17, -5.32, 32.44], [-2.78, -7.31, 32.15], [-7.14, -9.25, 31.65], [-5.61, -0.69, 31.04], [-4.18, -2.57, 31.28], [-5.49, -5.67, 30.79], [-5.03, -7.95, 31.26]], "largest_force_eV_per_A": 0.029}, "notes_on_the_results": {"warnings": ["Alone, the slab of FeAs₂ has states deep in its gap, as a face that isn't fully reconstructed does. Its bare levels, the dipole and the work may therefore be far from a real surface's, and so may the line-up where the crystals hardly bond.", "In r²SCAN's narrower gaps the two crystals' bands overlap, so charge that passes between them may make the offsets too small.", "The joined cell has rearranged, moving an atom of Cu in Cu₂ZnGeSe₄ by 1.7 Å, and another search could end elsewhere.", "Alone, the slab of Cu₂ZnGeSe₄ has rearranged, moving an atom of Cu by 1.2 Å. Its bare levels are that slab's, and the work is measured against it."]}, "run_times": ["structure search with the learned potential PET-MAD and D3 (160 atoms): 403 s on 16 vCPUs (AMD EPYC).", "r²SCAN+rVV10 potentials and edges of a bulk crystal in our DFT code, 2 runs (6 to 8 atoms): 9 to 11 s each on 16 vCPUs (AMD EPYC, Intel Xeon).", "HSE06 band edges of a bulk crystal in our DFT code, 2 runs (6 to 8 atoms): 8 to 12 s each on 16 vCPUs (AMD EPYC).", "r²SCAN+rVV10 relaxation of a slab in our DFT code, 5 runs (64 to 160 atoms): 137 to 1,550 s each on 16 vCPUs (AMD EPYC, Intel Xeon).", "r²SCAN+rVV10 single point of a slab in our DFT code, 5 runs (64 to 160 atoms): 64 to 757 s each on 16 vCPUs (Intel Xeon)."]}